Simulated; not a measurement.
{"formula": "SrIrAl3", "space_group": "Imma", "property": "Bader charges", "method": {"name": "r²SCAN, with Bader's analysis of the density", "program": "our DFT code", "known_error": "In our tests on over 100 crystals, our DFT code's and VASP's mean charges of an element differed by 0.01 e in the median, and by about 0.3 e at most, in perchlorates, where our DFT code's match a calculation with all the electrons."}, "notes": ["Sites are numbered by element in the order of the structure's list, and are given only where an element's atoms differ by 0.05 e or more.", "A Bader charge is not an oxidation state: in a salt it's usually smaller, and in an alloy it also counts how the atoms share the space.", "Our own script averages the atoms' charges, and gives any maximum of the density on a bond between two like atoms of a non-metal or metalloid to those atoms.", "Electrons between the atoms, as in an electride, count as an atom's unless the density has a maximum there.", "The values leave out spin–orbit coupling."], "structure": {"cell": {"a": 6.191, "b": 9.609, "c": 7.202}, "sites": [["Sr", "4e", 0, 0.25, 0.4003], ["Ir", "4a", 0, 0, 0], ["Al", "4e", 0, 0.25, 0.9161], ["Al", "8g", 0.25, 0.553, 0.25]], "relaxed_in": "r²SCAN", "starting_structure": "a guess, made by putting other elements into a known structure and scaling its cell"}, "values": {"mean_charges_e": {"Sr": 1.34, "Ir": -5.38, "Al": 1.34}, "charges_of_unlike_sites_e": {"Al1": 1.28, "Al2": 1.38}, "mean_basin_volumes_Å3": {"Sr": 20.4, "Ir": 49.7, "Al": 12.3}}, "ground_state": {"method": "r²SCAN", "program": "our DFT code", "energy_above_hull_meV_per_atom": 70, "magnetic_order": "none"}, "run_times": {"this_property": ["Our DFT code, r²SCAN single point with Bader charges (10 atoms, 8×8×8 k-mesh): 11 s on 16 vCPUs (AMD EPYC)."]}}